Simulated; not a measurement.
{"formula": "CsCmO2", "space_group": "P6_3/mmc", "property": "a calculation that gave no result", "of": {"calculation": "magnetocrystalline anisotropy", "settings": {"functional": "r2SCAN", "self-consistent": true}}, "method": {"name": "magnetocrystalline anisotropy, for the crystal as relaxed in r²SCAN", "program": "dft"}, "notes": ["The remaining notes are on the crystal's structure and ground state.", "Nearly all the compounds of Cm from which the hull is built are copies of like elements' compounds, so a missing competing phase is likelier than usual.", "A non-collinear magnetic order, of which none was calculated, may be lower.", "The gap in r²SCAN is typically 20 to 30% too narrow, by our tests.", "With spin–orbit coupling a gap in r²SCAN is usually too narrow, so it needn't be nearer the real one than the gap without.", "r²SCAN can choose the wrong magnetic order, or give one to a crystal that really has none."], "structure": {"cell": {"a": 3.646, "c": 13.744}, "sites": [["Cs", "2c", "1/3", "2/3", 0.25], ["Cm", "2a", 0, 0, 0], ["O", "4f", "1/3", "2/3", 0.5849]], "relaxed_in": "r²SCAN", "starting_structure": "a guess, made by putting other elements into another crystal's structure, with its cell estimated from like compounds, by learned potentials and a fit to DFT's volumes"}, "ground_state": {"method": "r²SCAN", "program": "dft", "energy_above_hull_meV_per_atom": 0, "magnetic_order": "antiferromagnetic"}, "notes_on_the_results": {"notes": ["The anisotropy is not settled, since the spins' response to spin–orbit coupling comes out unstable. An unstable response may be the method's fault, or the calculated collinear order may be no minimum."]}, "run_times": {"this_calculation": ["r²SCAN single point with force-theorem magnetic anisotropy, stopped by an error, 3 runs (16 atoms, 30 k-points, spin-polarised): 36 s to 1.7 min each on 16 vCPUs (Intel Xeon), summing to 3.0 min."]}}